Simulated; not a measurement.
{"material": "Ia-3 In₂O₃(100) on Fm-3m PrN(100)", "family": "junctions of semiconductors and insulators", "design": {"substrate": "PrN", "film": "In2O3", "fit": 1}, "method": "One abrupt interface between two stoichiometric slabs in vacuum, at 0 K, with the film strained to the substrate. Indices are on the axes of each space group's standard setting. Each crystal was relaxed beforehand in r²SCAN+rVV10 in VASP. The learned potential PET-MAD ranked its faces and endings, and with D3 chose the arrangement, and but for magnetic metals and some other magnets set the film's thinning and inner displacements and each slab's far face, which DFT holds as they are. r²SCAN+rVV10 in our DFT code (PAW, 480 eV, dipole correction) relaxed up to 6 Å on each side of the interface, and the same atoms of each slab alone, for up to three pairs of endings. The values are those of the pair with the highest work of separation less the cost of its two cuts, which is the potential's less what the bare slabs gain in DFT. That pair's bare film is then compared, by its shape, with a table, made once beforehand, of the substrates that this library's calculations relaxed for the same cut of its face. Here the most like of them lies clearly above the lowest in a cell that tiles this one, of those with no more paired anions. So the film is also started from that lowest slab, strained to fit, and relaxed and run in the same way as the search's. It ends 0.32 J/m² lower, so the work of separation, the film's bare levels and the dipole are that film's. The field that carries the film's band edges to the interface in the joined cell is still fitted with the search's own film. Band edges are those of the unstrained bulk crystals in HSE06, plus any spin–orbit shift, lined up by the atoms' potentials in each slab's middle, and followed to the interface along any field there. The spin–orbit shifts of PrN are HSE06's own, on that build. They're how far the whole zone's edges move, against the mean potential, when the coupling is turned on. The spin–orbit shifts of In₂O₃ are from r²SCAN in VASP.", "check_against_measurements": {"summary": "The valence offsets were compared with published measurements on 103 pairs, whatever face was measured, and the conduction offsets on 40, many of them derived from measured gaps. They were 0.91 and 0.93 eV off (root mean square). Half of the valence offsets were within 0.38 eV, but 19 missed by over 1 eV, and the worst by 3.9 eV. Sorted afterwards, those with a face that is said to be made neutral by a partly filled plane, or with a warning of a field, did no better than predicting no change, and those with a gap of over 6 eV were about 1.2 eV off. The work and the dipole are unchecked. About a fifth of the library was added after this comparison: most of its magnets, ordered alloys and semimetals, every crystal of over 24 atoms, and those with Pr, Nd or a noble gas.", "properties": {"valence offset": {"bar": "missed, with a mean error in a change of 0.92 eV, against a bar of 0.35 and 1.76 for predicting no change", "least_change_taken_as_resolved": "0.95 eV"}, "conduction offset": {"bar": "missed, with a mean error in a change of 0.70 eV, against a bar of 0.35 and 1.42 for predicting no change", "least_change_taken_as_resolved": "0.95 eV"}}}, "known_limit": "Our DFT code often warns that a k-mesh, which is shifted off Γ, lacks the crystal's symmetry. For 107 bulk crystals with that warning, the HSE06 gaps were within 0.1 eV of VASP's. Its effect on the slabs is untested.", "warnings": ["The 4f electrons of Pr are held in the core, as for a trivalent atom, by pslibrary's PAW files with an added f projector that was set by agreement with VASP.", "In real PrN, 4f levels can lie inside this gap, which may then be narrower, and neither code has them.", "Only those faces of In₂O₃ that have small cells were tried, so it may have one of lower energy.", "Nothing tests how far the two crystals would react in time, or whether this interface could be grown. Other faces, endings or oxygen contents can give very different values."], "caution": "Some of these results are doubtful; see the notes after them.", "substrate": {"formula": "PrN", "space_group": "Fm-3m", "lattice_lengths_A": [5.202, 5.202, 5.202], "face": "(100)", "cells_in_the_ending": 1, "outer_planes_before_relaxing": "PrN, PrN at 2.6 Å", "on_the_relaxed_bare_face": "each element's outermost atom lies at a depth of 0.0 Å for Pr and 0.1 Å for N", "hse06_gap_eV": 0.43, "r2scan_rvv10_gap_without_spin_orbit_coupling_eV": 0.06, "spin_orbit_coupling_included": true, "bare_ionisation_energy_eV": 3.61, "bare_electron_affinity_eV": 3.18}, "film": {"formula": "In2O3", "space_group": "Ia-3", "lattice_lengths_A": [10.15, 10.15, 10.15], "face": "(100)", "cells_in_the_ending": 1, "outer_planes_before_relaxing": "O, In₂ at 1.2 Å, In₂ at 1.5 Å, O₇ at 2.4 Å (the cut goes through a plane of O₈, and leaves it partly filled, with O)", "on_the_relaxed_bare_face": "each element's outermost atom lies at a depth of 0.0 Å for O and 1.2 Å for In", "note": "The lattice lengths are the unstrained crystal's, and the bare levels the strained film's.", "hse06_gap_eV": 2.6, "r2scan_rvv10_gap_without_spin_orbit_coupling_eV": 1.61, "spin_orbit_coupling_included": true, "bare_ionisation_energy_eV": 8.33, "bare_electron_affinity_eV": 5.72}, "fit": "1 cell of In₂O₃(100) on 8 of PrN(100), with [010] along [001], in 108.3 Å² and 304 atoms; the film is strained by +2.5% and +2.5% in the plane and −2.5% along its normal", "values": {"valence_offset_eV": -2.97, "conduction_offset_eV": -0.8, "work_of_separation_J_per_m2": 1.74, "shortest_distance_across_A": 2.08, "interface_dipole_eV": 1.76, "alignment": "a broken gap (type III), with the lower conduction edge in In₂O₃ and the higher valence edge in PrN"}, "standard_errors": {"valence_offset_eV": 0.2, "conduction_offset_eV": 0.2, "interface_dipole_eV": 0.2}, "definitions": {"valence_offset_eV": "The film's valence edge less the substrate's.", "conduction_offset_eV": "The film's conduction edge less the substrate's.", "work_of_separation_J_per_m2": "The energy to part the interface into two relaxed slabs, with the film still strained.", "shortest_distance_across_A": "The shortest distance between an atom of the substrate and one of the film.", "interface_dipole_eV": "How far joining raises the film's levels against the substrate's, from where a common vacuum level puts them.", "standard_errors": "Rough allowances for tied endings, a field in a slab, charge in r²SCAN's bands or a semimetal's gap on the k-mesh. They aren't statistical, and leave out the method's own error."}, "search": ["the learned potential PET-MAD, with D3's dispersion, relaxed 32 placings of 2 pairs of endings, and has a work of separation of 2.28 J/m² for this one, against its own bare slabs", "PrN ends, before relaxing and in one cell of its face, in PrN, PrN at 2.6 Å", "In₂O₃ ends, before relaxing and in one cell of its face, in O, In₂ at 1.2 Å, In₂ at 1.5 Å, O₇ at 2.4 Å (the cut goes through a plane of O₈, and leaves it partly filled, with O)", "the potential has no spin, and was given La in place of Pr"], "other_endings": ["with In₂O₃ ending in O₂, In₂ at 1.2 Å, In₂ at 1.5 Å, O₆ at 2.3 Å (the cut goes through a plane of O₈, and leaves it partly filled, with O₂), the search's own cells rank 0.54 J/m² behind in the same DFT, and that pair was taken no further"], "bonding": "shortest distance across 2.08 Å (In–N, the film's atom first); contacts within 1.17 times their covalent radii and 0.7 Å of both atoms' shortest: In–N 3.7 per nm² at 2.08–2.16 Å, O–Pr 8.3 per nm² at 2.37–3.11 Å", "structure": {"cell_A": [[7.357, 7.357, 0.0], [-7.357, 7.357, 0.0], [0.0, 0.0, 57.6]], "symbols": "Pr N Pr N Pr N Pr N Pr N Pr N Pr N Pr N Pr N Pr N Pr N Pr N Pr N Pr N Pr N Pr N Pr N Pr N Pr N Pr N Pr N Pr N Pr N Pr N Pr N Pr N Pr N Pr N Pr N Pr N Pr N Pr N Pr N Pr N Pr N Pr N Pr N Pr N Pr N Pr N Pr N Pr N Pr N Pr N Pr N Pr N Pr N Pr N Pr N Pr N Pr N Pr N Pr N Pr N Pr N Pr N Pr N Pr N Pr N Pr N Pr N Pr N Pr N Pr N Pr N Pr N Pr N Pr N Pr N Pr N Pr N Pr N O In In In In O O O O O O O O O O O In In In In In In In In O O O O O O O O O O O O In In In In In In In In O O O O O O O O O O O O In In In In In In In In O O O O O O O O O O O O In In In In In In In In O O O O O O O O O O O O In In In In In In In In O O O O O O O O O O O O In In In In In In In In O O O O O O O O O O O O In In In In In In In In O O O O O O O O O O O In In In In O", "substrate_atoms": 144, "positions_from_the_learned_potential_A": [[-3.68, 3.68, 7.22], [-1.84, 5.51, 7.33], [-1.84, 5.52, 9.78], [3.68, 11.04, 9.69], [-0.0, 7.36, 12.42], [-1.84, 5.52, 12.42], [-1.84, 5.52, 15.02], [-3.68, 7.36, 15.02], [-3.68, 3.68, 17.62], [-1.84, 5.52, 17.62], [-1.84, 5.52, 20.22], [-0.0, 3.68, 20.22], [-3.68, 3.68, 22.82], [-1.84, 5.52, 22.82], [-1.84, 5.51, 25.46], [3.68, 11.02, 25.49], [3.45, 10.93, 28.06], [-1.8, 5.41, 27.9], [-3.68, 7.36, 7.22], [-1.84, 9.19, 7.33], [-1.84, 9.2, 9.78], [-3.68, 7.36, 9.69], [-0.0, 11.04, 12.42], [-1.84, 9.2, 12.42], [-1.84, 9.2, 15.02], [-3.68, 11.04, 15.02], [-3.68, 7.36, 17.62], [-1.84, 9.2, 17.62], [-1.84, 9.2, 20.22], [-0.0, 7.36, 20.22], [-3.68, 7.36, 22.82], [-1.84, 9.2, 22.82], [-1.8, 9.24, 25.54], [-3.66, 7.35, 25.47], [-3.8, 7.26, 27.98], [-1.9, 9.15, 28.08], [-7.36, 7.36, 7.22], [-5.52, 9.19, 7.33], [-5.52, 9.2, 9.78], [7.35, 7.36, 9.69], [3.68, 3.68, 12.42], [1.84, 1.84, 12.42], [1.84, 1.84, 15.02], [-0.0, 3.68, 15.02], [0.0, 0.0, 17.62], [-5.52, 9.2, 17.62], [1.84, 1.84, 20.22], [-3.68, 7.36, 20.22], [0.0, 0.0, 22.82], [1.84, 1.84, 22.82], [-5.49, 9.2, 25.47], [-7.32, 7.37, 25.52], [-0.0, 14.57, 28.16], [-5.46, 9.19, 27.99], [0.0, 3.68, 7.22], [1.84, 5.51, 7.33], [1.84, 5.52, 9.78], [-0.0, 3.68, 9.69], [3.68, 7.36, 12.42], [1.84, 5.52, 12.42], [1.84, 5.52, 15.02], [-0.0, 7.36, 15.02], [0.0, 3.68, 17.62], [1.84, 5.52, 17.62], [1.84, 5.52, 20.22], [3.68, 3.68, 20.22], [0.0, 3.68, 22.82], [1.84, 5.52, 22.82], [1.88, 5.54, 25.39], [0.03, 3.66, 25.49], [0.17, 3.78, 28.01], [1.78, 5.65, 27.76], [0.0, 7.36, 7.22], [1.84, 9.19, 7.33], [1.84, 9.2, 9.78], [-0.0, 7.36, 9.69], [3.68, 11.04, 12.42], [1.84, 9.2, 12.42], [1.84, 9.2, 15.02], [0.0, 11.04, 15.02], [0.0, 7.36, 17.62], [1.84, 9.2, 17.62], [1.84, 9.2, 20.22], [3.68, 7.36, 20.22], [0.0, 7.36, 22.82], [1.84, 9.2, 22.82], [1.8, 9.2, 25.41], [-0.04, 7.37, 25.5], [0.15, 7.43, 28.1], [1.65, 9.3, 27.8], [0.0, 11.04, 7.22], [1.84, 12.87, 7.33], [-5.52, 5.52, 9.78], [-0.0, 11.04, 9.69], [-3.68, 7.36, 12.42], [1.84, 12.88, 12.42], [1.84, 12.88, 15.02], [0.0, 0.0, 15.02], [-0.0, 11.04, 17.62], [-5.52, 5.52, 17.62], [1.84, 12.88, 20.22], [-3.68, 3.68, 20.22], [-0.0, 11.04, 22.82], [1.84, 12.88, 22.82], [1.77, 12.82, 25.42], [-0.05, 11.04, 25.25], [0.12, 11.1, 28.67], [1.81, 12.83, 27.84], [-3.68, 11.04, 7.22], [-1.84, 12.87, 7.33], [-1.84, 12.88, 9.78], [3.68, 3.68, 9.69], [7.36, 7.36, 12.42], [5.52, 5.52, 12.42], [5.52, 5.52, 15.02], [3.68, 7.36, 15.02], [3.68, 3.68, 17.62], [5.52, 5.52, 17.62], [5.52, 5.52, 20.22], [-0.0, 11.04, 20.22], [3.68, 3.68, 22.82], [5.52, 5.52, 22.82], [-1.81, 12.86, 25.45], [-3.67, 11.03, 25.44], [3.84, 3.87, 28.19], [5.52, 5.65, 27.88], [3.68, 7.36, 7.22], [5.51, 9.19, 7.33], [-1.84, 1.84, 9.78], [3.68, 7.36, 9.69], [-0.0, 3.68, 12.42], [5.52, 9.2, 12.42], [-1.84, 1.84, 15.02], [3.68, 11.04, 15.02], [3.68, 7.36, 17.62], [5.52, 9.2, 17.62], [5.52, 9.2, 20.22], [7.36, 7.36, 20.22], [3.68, 7.36, 22.82], [-1.84, 1.84, 22.82], [5.51, 9.17, 25.52], [3.68, 7.39, 25.4], [3.6, 7.29, 28.17], [5.49, 9.11, 27.98], [3.6, 5.11, 50.38], [1.72, 9.15, 48.78], [5.12, 5.6, 49.18], [1.63, 12.83, 48.65], [2.07, 5.25, 49.01], [-0.33, 12.13, 48.76], [1.79, 3.25, 48.28], [2.62, 7.43, 48.76], [-3.7, 5.69, 48.38], [-0.22, 9.0, 48.19], [5.51, 7.33, 48.17], [-1.81, 3.13, 48.2], [0.28, 5.61, 47.97], [-5.87, 7.28, 47.69], [3.72, 5.29, 47.52], [1.95, 10.9, 47.82], [3.75, 7.31, 46.86], [-0.07, 3.56, 47.2], [-3.92, 7.15, 46.84], [-0.23, 10.8, 46.95], [-3.31, 3.89, 47.07], [3.2, 3.42, 46.76], [7.0, 7.18, 46.76], [0.02, 7.31, 46.85], [-0.07, 1.71, 45.96], [-1.91, 7.16, 46.02], [3.5, 9.29, 46.06], [-2.14, 10.88, 46.01], [-4.16, 5.43, 45.61], [0.12, 12.6, 45.73], [1.85, 7.01, 45.68], [1.53, 3.92, 45.55], [0.08, 9.17, 45.48], [-1.79, 3.9, 45.5], [5.32, 7.1, 45.34], [-4.08, 8.93, 45.64], [-1.98, 9.07, 44.77], [5.38, 9.24, 44.78], [1.41, 2.03, 44.44], [-1.74, 12.53, 44.45], [1.97, 8.87, 44.48], [-2.25, 5.63, 44.41], [1.68, 5.46, 44.12], [1.67, 12.76, 44.12], [-0.4, 5.3, 43.4], [1.56, 10.7, 43.4], [-5.53, 7.53, 43.4], [3.78, 5.57, 43.4], [3.84, 9.0, 43.29], [-0.46, 1.86, 43.29], [-2.1, 7.59, 43.29], [-1.88, 10.64, 43.29], [-0.2, 12.94, 42.9], [1.54, 7.32, 42.9], [-3.78, 5.29, 42.9], [1.84, 3.55, 42.9], [-3.83, 7.27, 41.98], [-0.15, 10.95, 41.98], [3.53, 7.27, 41.98], [-0.15, 3.59, 41.98], [3.77, 3.83, 41.98], [3.29, 10.71, 41.98], [-0.39, 7.03, 41.99], [0.09, 0.15, 41.99], [-0.1, 8.97, 41.07], [5.52, 7.23, 41.07], [-3.88, 9.26, 41.07], [-2.14, 3.64, 41.07], [3.22, 5.54, 40.68], [0.16, 5.33, 40.68], [-5.56, 6.96, 40.68], [1.58, 11.27, 40.68], [0.1, 1.89, 40.57], [-1.85, 11.2, 40.57], [-2.13, 7.02, 40.57], [3.28, 8.97, 40.57], [5.37, 9.11, 39.85], [-1.99, 9.11, 39.85], [1.44, 9.36, 39.51], [-1.74, 5.19, 39.51], [-5.42, 8.86, 39.51], [5.12, 5.68, 39.51], [1.69, 12.79, 39.17], [1.69, 5.43, 39.17], [-0.4, 12.65, 38.45], [1.56, 3.34, 38.45], [1.82, 7.53, 38.45], [-3.58, 5.57, 38.45], [-3.52, 9.0, 38.34], [-0.46, 9.22, 38.34], [5.26, 7.59, 38.34], [-1.88, 3.28, 38.34], [-0.2, 5.58, 37.95], [-5.81, 7.32, 37.95], [3.58, 5.29, 37.95], [1.84, 10.91, 37.95], [3.53, 7.27, 37.03], [-0.15, 3.59, 37.03], [-3.83, 7.27, 37.03], [-0.15, 10.95, 37.03], [-3.58, 3.83, 37.03], [3.29, 3.35, 37.03], [6.96, 7.03, 37.04], [0.09, 7.51, 37.03], [-0.1, 1.61, 36.12], [-1.84, 7.23, 36.12], [3.48, 9.26, 36.12], [-2.14, 11.0, 36.12], [-4.14, 5.54, 35.73], [0.16, 12.68, 35.73], [1.8, 6.96, 35.73], [1.58, 3.91, 35.73], [0.1, 9.25, 35.62], [-1.85, 3.85, 35.62], [5.23, 7.02, 35.62], [-4.08, 8.97, 35.62], [-2.01, 9.1, 34.91], [5.38, 9.15, 34.89], [1.45, 2.02, 34.61], [-1.73, 12.52, 34.58], [1.96, 8.9, 34.62], [-2.26, 5.67, 34.6], [1.82, 5.44, 34.29], [1.67, 12.71, 34.28], [-0.31, 5.35, 33.67], [1.45, 10.65, 33.51], [-5.61, 7.46, 33.63], [3.86, 5.63, 33.29], [3.85, 9.18, 33.29], [-0.42, 1.98, 33.34], [-2.15, 7.5, 33.36], [-1.9, 10.63, 33.39], [-0.21, 12.86, 33.04], [1.68, 7.35, 33.06], [-3.84, 5.22, 32.96], [1.95, 3.59, 33.08], [-4.05, 7.2, 32.16], [-0.21, 10.89, 32.05], [3.64, 7.4, 32.12], [0.05, 3.82, 32.22], [3.85, 3.89, 31.99], [2.95, 10.73, 31.97], [-0.28, 7.14, 32.37], [0.03, 0.08, 32.29], [-0.26, 8.81, 31.17], [5.63, 7.4, 31.26], [-3.77, 9.19, 31.51], [-2.92, 3.62, 30.52], [-0.13, 5.58, 30.95], [-5.91, 7.43, 30.75], [1.37, 11.22, 30.67], [-0.11, 2.75, 30.43], [-1.77, 11.15, 30.54], [-2.96, 7.01, 30.35], [3.29, 8.36, 30.33], [5.36, 9.12, 30.12], [-2.08, 9.02, 30.22], [-1.9, 5.32, 29.99], [1.91, 2.04, 30.15], [2.68, 4.04, 30.22]], "relaxed_positions_A": [[-3.68, 3.68, 7.22], [-1.84, 5.51, 7.33], [-1.84, 5.52, 9.78], [3.68, 11.04, 9.69], [0.0, 7.36, 12.42], [-1.84, 5.52, 12.42], [-1.84, 5.52, 15.02], [-3.68, 7.36, 15.02], [-3.68, 3.68, 17.62], [-1.84, 5.52, 17.62], [-1.84, 5.52, 20.22], [0.0, 3.68, 20.22], [-3.68, 3.68, 22.82], [-1.84, 5.52, 22.82], [-1.85, 5.51, 25.43], [3.68, 11.02, 25.49], [3.49, 10.96, 28.02], [-1.78, 5.43, 27.86], [-3.68, 7.36, 7.22], [-1.84, 9.19, 7.33], [-1.84, 9.2, 9.78], [-3.68, 7.36, 9.69], [0.0, 11.04, 12.42], [-1.84, 9.2, 12.42], [-1.84, 9.2, 15.02], [-3.68, 11.04, 15.02], [-3.68, 7.36, 17.62], [-1.84, 9.2, 17.62], [-1.84, 9.2, 20.22], [0.0, 7.36, 20.22], [-3.68, 7.36, 22.82], [-1.84, 9.2, 22.82], [-1.82, 9.26, 25.49], [-3.66, 7.35, 25.48], [-3.8, 7.26, 27.94], [-1.88, 9.19, 28.06], [-7.36, 7.36, 7.22], [-5.52, 9.19, 7.33], [-5.52, 9.2, 9.78], [7.35, 7.36, 9.69], [3.68, 3.68, 12.42], [1.84, 1.84, 12.42], [1.84, 1.84, 15.02], [0.0, 3.68, 15.02], [0.0, 0.0, 17.62], [-5.52, 9.2, 17.62], [1.84, 1.84, 20.22], [-3.68, 7.36, 20.22], [0.0, 0.0, 22.82], [1.84, 1.84, 22.82], [-5.49, 9.21, 25.45], [-7.34, 7.36, 25.53], [-0.03, 14.58, 28.05], [-5.46, 9.17, 27.96], [0.0, 3.68, 7.22], [1.84, 5.51, 7.33], [1.84, 5.52, 9.78], [-0.0, 3.68, 9.69], [3.68, 7.36, 12.42], [1.84, 5.52, 12.42], [1.84, 5.52, 15.02], [0.0, 7.36, 15.02], [0.0, 3.68, 17.62], [1.84, 5.52, 17.62], [1.84, 5.52, 20.22], [3.68, 3.68, 20.22], [0.0, 3.68, 22.82], [1.84, 5.52, 22.82], [1.9, 5.53, 25.39], [0.04, 3.66, 25.51], [0.19, 3.77, 27.98], [1.81, 5.65, 27.76], [0.0, 7.36, 7.22], [1.84, 9.19, 7.33], [1.84, 9.2, 9.78], [-0.0, 7.36, 9.69], [3.68, 11.04, 12.42], [1.84, 9.2, 12.42], [1.84, 9.2, 15.02], [0.0, 11.04, 15.02], [0.0, 7.36, 17.62], [1.84, 9.2, 17.62], [1.84, 9.2, 20.22], [3.68, 7.36, 20.22], [0.0, 7.36, 22.82], [1.84, 9.2, 22.82], [1.81, 9.22, 25.39], [-0.03, 7.38, 25.5], [0.12, 7.42, 27.95], [1.71, 9.28, 27.79], [0.0, 11.04, 7.22], [1.84, 12.87, 7.33], [-5.52, 5.52, 9.78], [-0.0, 11.04, 9.69], [-3.68, 7.36, 12.42], [1.84, 12.88, 12.42], [1.84, 12.88, 15.02], [0.0, 0.0, 15.02], [0.0, 11.04, 17.62], [-5.52, 5.52, 17.62], [1.84, 12.88, 20.22], [-3.68, 3.68, 20.22], [0.0, 11.04, 22.82], [1.84, 12.88, 22.82], [1.77, 12.82, 25.41], [-0.04, 11.05, 25.28], [0.14, 11.08, 28.54], [1.83, 12.84, 27.82], [-3.68, 11.04, 7.22], [-1.84, 12.87, 7.33], [-1.84, 12.88, 9.78], [3.68, 3.68, 9.69], [7.36, 7.36, 12.42], [5.52, 5.52, 12.42], [5.52, 5.52, 15.02], [3.68, 7.36, 15.02], [3.68, 3.68, 17.62], [5.52, 5.52, 17.62], [5.52, 5.52, 20.22], [0.0, 11.04, 20.22], [3.68, 3.68, 22.82], [5.52, 5.52, 22.82], [-1.82, 12.85, 25.44], [-3.65, 11.04, 25.43], [3.85, 3.9, 28.21], [5.46, 5.68, 27.86], [3.68, 7.36, 7.22], [5.51, 9.19, 7.33], [-1.84, 1.84, 9.78], [3.68, 7.36, 9.69], [0.0, 3.68, 12.42], [5.52, 9.2, 12.42], [-1.84, 1.84, 15.02], [3.68, 11.04, 15.02], [3.68, 7.36, 17.62], [5.52, 9.2, 17.62], [5.52, 9.2, 20.22], [7.36, 7.36, 20.22], [3.68, 7.36, 22.82], [-1.84, 1.84, 22.82], [5.51, 9.18, 25.48], [3.67, 7.4, 25.43], [3.58, 7.35, 28.07], [5.48, 9.14, 27.96], [3.6, 5.08, 50.37], [1.72, 9.11, 48.76], [5.12, 5.57, 49.17], [1.63, 12.8, 48.63], [2.07, 5.21, 48.99], [-0.33, 12.1, 48.74], [1.79, 3.22, 48.26], [2.62, 7.4, 48.74], [-3.7, 5.66, 48.37], [-0.22, 8.97, 48.17], [5.51, 7.3, 48.15], [-1.81, 3.1, 48.18], [0.28, 5.57, 47.95], [-5.87, 7.24, 47.67], [3.72, 5.25, 47.5], [1.95, 10.87, 47.8], [3.75, 7.27, 46.85], [-0.07, 3.52, 47.19], [-3.92, 7.12, 46.82], [-0.23, 10.77, 46.93], [-3.31, 3.86, 47.05], [3.2, 3.38, 46.74], [7.0, 7.14, 46.74], [0.02, 7.28, 46.83], [-0.07, 1.68, 45.95], [-1.91, 7.13, 46.01], [3.5, 9.26, 46.05], [-2.14, 10.85, 46.0], [-4.16, 5.4, 45.59], [0.12, 12.57, 45.71], [1.85, 6.97, 45.67], [1.53, 3.89, 45.54], [0.08, 9.14, 45.46], [-1.79, 3.87, 45.49], [5.32, 7.07, 45.33], [-4.08, 8.89, 45.63], [-1.98, 9.04, 44.76], [5.38, 9.21, 44.76], [1.41, 2.0, 44.42], [-1.74, 12.5, 44.43], [1.97, 8.84, 44.46], [-2.25, 5.6, 44.4], [1.68, 5.43, 44.1], [1.67, 12.72, 44.11], [-0.4, 5.26, 43.39], [1.56, 10.66, 43.38], [-5.53, 7.49, 43.38], [3.78, 5.54, 43.38], [3.84, 8.97, 43.28], [-0.46, 1.83, 43.28], [-2.1, 7.55, 43.28], [-1.88, 10.6, 43.28], [-0.2, 12.9, 42.88], [1.54, 7.29, 42.88], [-3.78, 5.25, 42.88], [1.84, 3.52, 42.88], [-3.83, 7.24, 41.97], [-0.15, 10.92, 41.97], [3.53, 7.24, 41.97], [-0.15, 3.56, 41.97], [3.77, 3.8, 41.97], [3.29, 10.68, 41.97], [-0.39, 7.0, 41.97], [0.09, 0.12, 41.97], [-0.1, 8.93, 41.06], [5.52, 7.19, 41.06], [-3.88, 9.22, 41.06], [-2.14, 3.61, 41.06], [3.22, 5.51, 40.66], [0.16, 5.29, 40.66], [-5.56, 6.92, 40.66], [1.58, 11.23, 40.66], [0.1, 1.86, 40.55], [-1.85, 11.17, 40.55], [-2.13, 6.99, 40.55], [3.28, 8.94, 40.55], [5.37, 9.08, 39.83], [-1.99, 9.08, 39.83], [1.45, 9.33, 39.49], [-1.74, 5.15, 39.49], [-5.42, 8.83, 39.49], [5.12, 5.65, 39.49], [1.69, 12.76, 39.15], [1.69, 5.4, 39.16], [-0.4, 12.62, 38.43], [1.56, 3.31, 38.43], [1.82, 7.49, 38.43], [-3.58, 5.54, 38.43], [-3.52, 8.97, 38.33], [-0.46, 9.19, 38.32], [5.26, 7.55, 38.33], [-1.88, 3.25, 38.33], [-0.2, 5.55, 37.93], [-5.81, 7.29, 37.93], [3.58, 5.25, 37.93], [1.84, 10.87, 37.93], [3.53, 7.24, 37.02], [-0.15, 3.56, 37.02], [-3.83, 7.24, 37.02], [-0.15, 10.92, 37.02], [-3.58, 3.8, 37.02], [3.29, 3.32, 37.02], [6.96, 7.0, 37.02], [0.09, 7.48, 37.02], [-0.1, 1.58, 36.11], [-1.84, 7.19, 36.11], [3.48, 9.22, 36.11], [-2.14, 10.97, 36.11], [-4.14, 5.51, 35.71], [0.16, 12.65, 35.71], [1.8, 6.92, 35.71], [1.58, 3.88, 35.71], [0.1, 9.22, 35.6], [-1.85, 3.81, 35.6], [5.23, 6.99, 35.6], [-4.08, 8.94, 35.6], [-2.01, 9.07, 34.86], [5.38, 9.13, 34.86], [1.46, 1.98, 34.57], [-1.73, 12.49, 34.54], [1.96, 8.87, 34.58], [-2.28, 5.63, 34.54], [1.82, 5.42, 34.26], [1.67, 12.66, 34.23], [-0.32, 5.32, 33.67], [1.46, 10.61, 33.44], [-5.61, 7.43, 33.62], [3.86, 5.6, 33.28], [3.85, 9.13, 33.33], [-0.42, 1.96, 33.32], [-2.17, 7.47, 33.36], [-1.9, 10.62, 33.38], [-0.22, 12.84, 33.02], [1.68, 7.31, 33.05], [-3.86, 5.17, 32.93], [1.94, 3.56, 33.07], [-4.07, 7.15, 32.11], [-0.22, 10.9, 31.99], [3.65, 7.38, 32.11], [0.05, 3.79, 32.18], [3.84, 3.86, 31.96], [2.93, 10.61, 31.83], [-0.29, 7.11, 32.36], [0.02, 0.06, 32.25], [-0.3, 8.82, 31.23], [5.61, 7.39, 31.24], [-3.77, 9.16, 31.5], [-2.83, 3.66, 30.55], [-0.11, 5.56, 30.96], [-5.88, 7.4, 30.76], [1.34, 11.22, 30.6], [-0.09, 2.68, 30.42], [-1.81, 11.14, 30.51], [-2.93, 7.01, 30.32], [3.27, 8.58, 30.47], [5.37, 9.12, 30.09], [-2.06, 9.01, 30.19], [-1.85, 5.34, 29.94], [1.92, 2.0, 30.11], [2.62, 4.02, 30.23]], "largest_force_eV_per_A": 0.04}, "notes_on_the_results": {"warnings": ["The slab of PrN carries a field, by which its levels are put 0.16 eV higher at the interface than in its middle. The values are less sure for that.", "The slab of In₂O₃ carries a field, by which its levels are put 0.19 eV lower at the interface than in its middle. The values are less sure for that.", "Alone, the slab of In₂O₃ has states deep in its gap, as a face that isn't fully reconstructed does. Its bare levels, the dipole and the work may therefore be far from a real surface's, and so may the line-up where the crystals hardly bond.", "In r²SCAN's narrower gaps the two crystals' bands overlap, so charge that passes between them may make the offsets too small.", "The joined cell has rearranged, moving an atom of O in In₂O₃ by 3.3 Å, and another search could end elsewhere.", "Alone, the slab of In₂O₃ has rearranged, moving an atom of O by 3.0 Å. Its bare levels are that slab's, and the work is measured against it.", "The joined cell is the search's own, and wasn't started again from the lower bare film, so it may not be the lowest. A lower one would have a higher work, and could have another line-up and dipole.", "The comparison with measurements had each search's own bare slabs and joined cell, so it doesn't test a work that is found this way.", "The comparison with measurements had no search of the whole zone, and took every spin–orbit shift from r²SCAN, so it doesn't test how the edges of PrN are found here."]}, "run_times": ["structure search with the learned potential PET-MAD and D3 (304 atoms): 964 s on 16 vCPUs (AMD EPYC).", "r²SCAN+rVV10 potentials and edges of a bulk crystal in our DFT code, 2 runs (2 to 40 atoms): 4 to 42 s each on 16 vCPUs (AMD EPYC, Intel Xeon).", "HSE06 band edges of a bulk crystal in our DFT code (2 atoms): 28 s on 16 vCPUs (AMD EPYC).", "HSE06 band edges of a bulk crystal in our DFT code (40 atoms): 15 s on 60 vCPUs (AMD EPYC).", "r²SCAN+rVV10 relaxation of a slab in our DFT code, 6 runs (144 to 304 atoms): 295 to 4,106 s each on 16 vCPUs (Intel Xeon).", "r²SCAN+rVV10 single point of a slab in our DFT code, 5 runs (144 to 304 atoms): 79 to 735 s each on 16 vCPUs (Intel Xeon).", "r²SCAN+rVV10 relaxation of the film that starts from the table's slab in our DFT code (160 atoms): 579 s on 16 vCPUs (Intel Xeon).", "r²SCAN+rVV10 single point of the film that starts from the table's slab in our DFT code (160 atoms): 106 s on 16 vCPUs (Intel Xeon).", "HSE06 band edges of PrN, at listed points and over the zone, in our DFT code (2 atoms): 6 s on 16 vCPUs (AMD EPYC).", "HSE06 band edges of PrN over the zone, without and with spin–orbit coupling, each started from r²SCAN, in our DFT code (2 atoms): 62 s on 16 vCPUs (Intel Xeon).", "HSE06 band edges of In₂O₃, at listed points and over the zone, in our DFT code (40 atoms): 23 s on 16 vCPUs (Intel Xeon)."]}